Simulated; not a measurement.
{"reaction": "SiH3N(CH3)2 + F → SiH3N(CH2)(CH3) + HF", "what": "Abstraction in the gas: F takes H from C.", "about": "One reaction of two uncharged molecules in the gas. The first is a precursor for atomic layer or chemical vapour deposition, a fragment of one or the product of its earlier exchanges, and the other a co-reactant, etchant, by-product or radical that it may meet. Such reactions run where doses overlap, and are only analogues of those on a surface. The reaction was listed by rule, so the same pair may react faster in another way, and its molecules may never have been made. Each is taken as a monomer, though some, such as BH3 and many of Al's, dimerise. Formulas show which atoms are joined, and no multiple bonds.", "method": {"program": "PySCF 2.15.1, in Gaussian basis sets with density fitting. Elements beyond Kr have scalar-relativistic core potentials, and lighter ones no relativity.", "search": "The learned potential OrbMol-v2 searched each molecule's shapes, conformers and spins. It sought the path from random guesses with the bonds half made, and by drawing the free molecules together, and followed each saddle down on both sides. Isomers of one complex are taken to interconvert freely.", "structures": "The lowest few forms of each molecule and the lowest path's saddles were relaxed in ωB97X-D3(BJ), in def2-TZVP with def2-SVP on C and H. So were that path's intermediates, and the reactants' complex and the deepest one where the potential binds them by over 34 kJ/mol, in one whole spin. That functional also gave the harmonic vibrations (by finite differences), the dipoles, the Mayer bond orders and the Hirshfeld charges, whose free atoms are spherical, spin-restricted Hartree–Fock ones.", "energies": "Single points on those structures in def2-TZVPD, with no counterpoise correction. ωB97M-V is the main method, and each molecule has the spin that is lowest in it. Open shells are unrestricted, and so is a singlet saddle, pair's complex or molecule with a partly filled d shell, where ωB97X-D3(BJ) finds that lower. Those states were tested for stability only in that functional, from which the others start. The d⁰ molecules of Cr, Ru and Os were tested too, unless a doubt says otherwise, but are taken as open shells only where all four functionals prefer that by 8 kJ/mol or more, since exact exchange favours it. Other singlet molecules are restricted and untested. r²SCAN has no exact exchange, and usually puts barriers too low. Spin–orbit coupling is left out, but for the levels of free O, OH and halogen atoms, which are from separate first-order PBE0 runs in our DFT code.", "CCSD(T)": "On restricted Hartree–Fock orbitals with a frozen core, in def2-TZVPP, plus MP2's change on going to def2-QZVPP. It isn't extrapolated to a complete basis. Transition metals' outer s and p shells, and the d shells of Ga to Br and In to I, are correlated in these valence bases with no counterpoise correction, which overbinds their saddles and complexes (by up to 26 kJ/mol, or 39%, in a few tests in MP2).", "thermal_terms": "Ideal gases at 1 bar, of rigid rotors with unscaled harmonic vibrations, each in one conformer. The entropy of modes under about 100 cm⁻¹ is damped by Grimme's formula. All the methods share these terms.", "rates": "Transition-state theory from the free reactants over each saddle, with Eckart's tunnelling. That is in series with their meeting, as hard spheres 5 Å across, and with the products' parting, by detailed balance with such a meeting (or for a single product, with its falling apart at kT/h). They're forward rates, in the limit of high pressure, with any complex in a steady state. An error of 10 kJ/mol changes one eightfold at 300 °C. The shared entropies' error can be tenfold too, and isn't in the spread."}, "known_errors": ["Against measurements on small molecules, ωB97M-V missed three of our five marks. Its reaction enthalpies are off by 7 kJ/mol on average (8%) in 27 cases with no transition metal, which passed, and by 20 (24%) in 14 with one, which missed. Its 16 rates of abstraction are off threefold on average, which passed. Its 12 other rates are off twentyfold, and their changes between like cases by 106%, which missed. The worst are its only two of transition metals: Ti(NMe2)4 with NH3 is ten million times too slow, for no known reason, and Fe(CO)4 with H2, which changes spin, 20,000 times too fast. Its 20 activation energies are off by 7 kJ/mol (42%), which missed. In that order CCSD(T), which lacks that Ti case, is off by 6%, 16%, elevenfold, eightfold and 21%. Four more cases have no calculated rate. Nearly all the rates are of silanes and germanes, and none is of Mo, W, Ru, Rh or Ir, nor of an exchange between centres, a silylation, an addition to an oxo or a transfer of O.", "In 47 random cases with a rate, most of them small, a separate search from other random starts gave one over ten times higher in 1 (2%), by 300,000 times, and over ten times lower in 2.", "DFT refines only the potential's lowest saddle for a stage, unless that fails. "], "molecules": {"SiH3N(CH3)2": {"spin": "singlet", "reacting_bonds": ["C–H 1.11 Å, order 0.96"], "charges_e": ["C -0.06"], "dipole_D": 1.06, "symmetry_number": 1}, "F": {"spin": "doublet", "dipole_D": 0.0, "symmetry_number": 1}, "SiH3N(CH2)(CH3)": {"spin": "doublet", "dipole_D": 0.97, "symmetry_number": 1}, "HF": {"spin": "singlet", "reacting_bonds": ["F–H 0.93 Å, order 0.97"], "charges_e": ["F -0.22"], "dipole_D": 1.9, "symmetry_number": 1}}, "reaction_enthalpy_at_298_K_kJ_mol": {"ωB97M-V": -179.3, "PW6B95-D3(BJ)": -182.0, "PBE0-D3(BJ)": -180.0, "r²SCAN-D4": -190.5, "CCSD(T)": -182.7, "range": "11.2 kJ/mol, 6% of their mean size", "signs": "agree"}, "of_which_zero_point_kJ_mol": -12.2, "reaction_entropy_at_298_K_J_mol_K": 26.9, "ωB97M-V_reaction_free_energy_at_1_bar_kJ_mol": {"100 °C": -189.4, "200 °C": -192.3, "300 °C": -195.4, "400 °C": -198.6}, "paths": [{"whole_spin": "doublet", "tries": 76, "path": "The lowest found. A lower one may exist.", "stages": [{"no_barrier": "On the potential the free reactants can fall together into the products' complex with no barrier. ωB97X-D3(BJ) single points at 19 places on that approach, from +1 to -191 kJ/mol over those molecules in their lowest spins, show none over 4 kJ/mol, though one between two of them wouldn't show, and that functional and basis tend to bind more than ωB97M-V does."}]}], "rates": {"no_saddle": "The methods enter only by the reaction's free energy, so their agreement says nothing of the rate's error.", "°C": [100, 200, 300, 400], "log10_rate_constant_cm3_per_molecule_and_s": {"hard spheres": [-9.2, -9.2, -9.2, -9.1]}, "ωB97M-V_log10_chance_per_collision": [0.0, 0.0, 0.0, 0.0], "ωB97M-V_limited_at_300_°C_by": "the reactants' meeting, so this is only a ceiling, and the need to line up can make the real rate far lower"}, "run_times": ["search over shapes, conformers and spins, with the learned potential OrbMol-v2, 3 runs (2 to 13 atoms): 12 to 25 s each on 4 vCPUs (AMD EPYC).", "ωB97X-D3(BJ) relaxations and vibrations, and single points in four functionals, in PySCF, 4 runs (1 to 13 atoms): 7 to 505 s each on 4 vCPUs (AMD EPYC, Intel Xeon).", "search for a reaction's path, with the learned potential OrbMol-v2 (14 atoms): 322 s on 16 vCPUs (AMD EPYC).", "ωB97X-D3(BJ) single points along a path, in PySCF (14 atoms): 374 s on 8 vCPUs (AMD EPYC).", "CCSD(T) in a triple-zeta basis, and MP2 in that and a quadruple-zeta one, in PySCF, 2 runs (12 to 13 atoms): 349 to 1,474 s each on 8 vCPUs (AMD EPYC).", "CCSD(T) in a triple-zeta basis, and MP2 in that and a quadruple-zeta one, in PySCF, 2 runs (1 to 2 atoms): 4 to 5 s each on 4 vCPUs (AMD EPYC, Intel Xeon)."]}